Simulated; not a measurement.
{"formula": "La3ScSe6", "space_group": "Pnnm", "property": "Bader charges", "method": {"name": "r²SCAN+rVV10, with Bader's analysis of the density", "program": "our DFT code", "known_error": "In our tests on over 100 crystals, our DFT code's and VASP's mean charges of an element differed by 0.01 e in the median, and by about 0.3 e at most, in perchlorates, where our DFT code's match a calculation with all the electrons."}, "notes": ["Sites are numbered by element in the order of the structure's list, and are given only where an element's atoms differ by 0.05 e or more.", "A Bader charge is not an oxidation state: in a salt it's usually smaller, and in an alloy it also counts how the atoms share the space.", "Our own script averages the atoms' charges, and gives any maximum of the density on a bond between two like atoms of a non-metal or metalloid to those atoms."], "caution": "The crystal's structure or ground state is in some doubt; see the notes after the results.", "structure": {"cell": {"a": 14.576, "b": 17.465, "c": 4.143}, "sites": [["La", "4g", 0.2461, 0.0992, 0], ["La", "4g", 0.3202, 0.8502, 0], ["La", "4g", 0.4501, 0.2831, 0], ["Sc", "2a", 0, 0, 0], ["Sc", "2c", 0, 0.5, 0], ["Se", "4g", 0.1027, 0.245, 0], ["Se", "4g", 0.125, 0.8949, 0], ["Se", "4g", 0.183, 0.4784, 0], ["Se", "4g", 0.1865, 0.7108, 0], ["Se", "4g", 0.4122, 0.5753, 0], ["Se", "4g", 0.4765, 0.1017, 0]], "relaxed_in": "r²SCAN+rVV10", "starting_structure": "a guess, made by putting other elements into another crystal's structure, and relaxing or resizing it with learned potentials"}, "values": {"mean_charges_e": {"La": 1.84, "Sc": 1.81, "Se": -1.22}, "charges_of_unlike_sites_e": {"La1": 1.87, "La2": 1.81, "La3": 1.83, "Se1": -1.21, "Se2": -1.19, "Se3": -1.25, "Se4": -1.21, "Se5": -1.23, "Se6": -1.23}, "mean_basin_volumes_Å3": {"La": 21.4, "Sc": 10.9, "Se": 31.4}}, "ground_state": {"method": "r²SCAN+rVV10", "program": "our DFT code", "energy_above_hull_meV_per_atom": 0, "magnetic_order": "none"}, "notes_on_the_results": {"notes": ["The remaining notes are on the crystal's structure and ground state.", "At its size, the gap in r²SCAN+rVV10 is typically 20 to 40% too narrow, by our tests, and can be under half the real one."]}, "run_times": {"this_property": ["Our DFT code, r²SCAN+rVV10 single point with Bader charges (40 atoms, 60 k-points): 91 s on 16 vCPUs (Intel Xeon)."]}}